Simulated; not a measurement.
{"material": "amorphous Ge₃₆Sb₁₆As₈Te₄₀", "family": "chalcogenide glasses", "design": {"Ge": 36, "As": 8, "Sb": 16, "Si": 0, "Ga": 0, "chalcogens": {"Te": 100}}, "nominal_atomic_percent": {"Ge": 36, "Sb": 16, "As": 8, "Te": 40.0}, "method": "One small cell of this glass, which a learned potential quenched from the melt. r²SCAN-D3 in the DFT code relaxed the atoms without spin, in a cell whose volume the potential had set, and HSE06 was run on the result. A gap lies between a cell's highest filled and lowest empty levels at Γ. The gap without tail states leaves about four orbitals per hundred atoms out of each band. The formation energy is from the elements' crystals, with no correction. The quench is many orders of magnitude faster than any real melt's, and the glass has no hydrogen or pores, so a deposited film may be denser or lighter. This composition may crystallise or unmix when it is really melted. In tests r²SCAN-D3 lowered the potential's resting cells by 20 to 75 meV/atom, so the potential's structures are approximate.", "check_against_measurements": "None of these values has been checked against measurements.", "atoms_in_the_cell": {"As": 6, "Ge": 28, "Sb": 12, "Te": 31}, "shows_crystalline_order": false, "formation_energy_ev_per_atom": 0.074, "r2scan_gap_ev": 0.411, "r2scan_gap_without_tail_states_ev": 0.948, "hse06_gap_ev": 0.583, "hse06_gap_without_tail_states_ev": 1.211, "relaxation": {"converged": true, "steps": 14, "energy_change_ev": -2.02, "largest_force_left_ev_per_angstrom": 0.045}, "structure_from_the_learned_potential": {"cubic_cell_side_angstrom": 13.343, "positions_angstrom": {"As": [[5.952, 2.223, 1.17], [10.826, 7.993, 0.474], [7.115, 8.294, 5.719], [9.726, 9.266, 2.312], [4.863, 8.213, 13.056], [1.22, 8.8, 6.632]], "Ge": [[8.993, 0.766, 3.166], [4.913, 7.949, 6.831], [8.475, 10.88, 0.878], [0.521, 2.55, 6.832], [12.407, 12.09, 8.276], [0.126, 10.048, 4.721], [8.515, 4.782, 7.544], [2.174, 11.147, 3.463], [0.344, 0.134, 1.705], [1.983, 12.971, 13.302], [5.459, 9.382, 10.871], [11.119, 9.282, 5.592], [4.131, 1.03, 13.014], [3.05, 0.164, 8.605], [3.682, 6.131, 12.272], [1.09, 6.276, 5.747], [0.956, 12.168, 11.24], [6.526, 1.269, 9.282], [11.567, 6.057, 1.788], [9.209, 3.236, 3.282], [8.071, 2.242, 11.004], [8.317, 6.177, 5.486], [0.691, 5.433, 0.93], [7.622, 1.085, 13.1], [11.054, 4.152, 4.69], [6.024, 11.326, 1.491], [12.297, 2.236, 1.68], [13.067, 9.285, 0.52]], "Sb": [[9.834, 13.232, 0.743], [13.234, 9.513, 8.88], [3.449, 10.236, 7.094], [8.931, 10.846, 5.384], [8.422, 6.23, 9.843], [3.898, 4.21, 7.965], [9.811, 0.22, 5.749], [8.39, 10.511, 8.218], [7.294, 7.197, 0.026], [0.46, 0.759, 9.42], [10.742, 6.818, 4.37], [3.765, 7.659, 2.758]], "Te": [[1.107, 4.863, 8.31], [0.126, 3.549, 3.941], [1.086, 7.04, 12.186], [8.367, 9.474, 11.917], [9.853, 4.15, 0.91], [5.916, 12.489, 12.28], [10.941, 5.351, 10.844], [12.581, 12.872, 5.753], [9.914, 12.747, 9.071], [10.785, 8.226, 8.028], [12.2, 11.337, 2.338], [12.086, 10.858, 11.75], [3.809, 5.981, 5.348], [0.812, 7.821, 3.124], [2.635, 10.576, 0.879], [4.514, 10.505, 4.452], [3.458, 5.068, 1.5], [3.24, 1.844, 6.426], [4.086, 2.034, 10.382], [7.017, 4.515, 3.885], [2.224, 0.416, 3.466], [6.046, 12.282, 8.082], [7.193, 8.237, 2.758], [5.143, 7.096, 9.273], [6.776, 4.478, 11.357], [0.505, 3.033, 13.042], [10.785, 3.504, 7.169], [6.804, 2.818, 7.158], [10.621, 2.605, 10.577], [2.633, 10.348, 10.258], [6.311, 0.357, 3.031]]}}, "structure_relaxed_by_dft": {"cubic_cell_side_angstrom": 13.343, "positions_angstrom": {"As": [[5.81, 2.284, 1.084], [10.824, 8.091, 0.357], [7.165, 8.056, 5.931], [9.798, 9.357, 2.178], [4.792, 7.738, 13.081], [1.342, 9.248, 6.644]], "Ge": [[8.94, 0.74, 3.289], [5.017, 7.952, 7.138], [8.573, 11.097, 0.91], [0.634, 2.781, 6.803], [12.473, 12.154, 8.349], [0.095, 10.158, 4.511], [8.738, 4.514, 7.519], [2.337, 11.094, 3.466], [0.481, 0.344, 1.982], [1.964, 13.13, 0.116], [5.128, 9.525, 11.176], [10.882, 9.402, 4.982], [4.182, 0.914, 12.988], [3.122, 0.06, 8.571], [3.393, 5.804, 12.115], [1.039, 6.796, 5.902], [0.977, 12.398, 11.359], [6.488, 1.311, 9.262], [11.366, 6.125, 1.734], [9.297, 3.217, 3.199], [7.987, 2.116, 11.011], [8.403, 6.0, 5.565], [0.354, 5.428, 0.639], [7.557, 1.036, 13.158], [11.153, 3.991, 4.744], [6.088, 11.327, 1.64], [12.306, 2.321, 1.815], [13.136, 9.468, 0.481]], "Sb": [[9.898, 0.125, 0.812], [13.272, 9.602, 8.944], [3.741, 10.341, 7.088], [8.494, 10.809, 5.166], [8.793, 6.0, 9.756], [3.741, 4.585, 8.193], [9.556, 13.294, 6.06], [8.461, 9.654, 7.758], [7.544, 7.365, 13.054], [0.487, 0.785, 9.442], [10.851, 6.621, 4.431], [3.761, 7.478, 2.444]], "Te": [[0.977, 5.028, 8.392], [0.276, 3.64, 4.02], [0.987, 7.171, 12.091], [8.322, 9.908, 11.87], [9.671, 4.282, 0.83], [5.915, 12.36, 12.437], [11.072, 4.863, 10.881], [12.4, 12.777, 5.776], [9.933, 12.418, 9.024], [10.932, 8.168, 7.55], [12.205, 11.586, 2.305], [12.111, 11.111, 11.82], [3.741, 6.156, 5.661], [0.921, 7.798, 3.11], [2.735, 10.734, 0.817], [4.629, 10.266, 4.378], [2.903, 4.896, 1.48], [3.379, 2.183, 6.679], [4.031, 1.922, 10.445], [7.074, 4.471, 3.934], [2.387, 0.347, 3.749], [6.245, 12.332, 8.282], [7.477, 8.063, 2.417], [4.992, 7.246, 9.697], [6.897, 4.437, 11.159], [0.259, 2.985, 12.908], [10.998, 3.187, 7.197], [6.73, 2.871, 7.118], [10.505, 2.085, 10.363], [2.544, 10.496, 10.368], [6.208, 0.518, 3.019]]}}, "run_times": ["a learned potential's quench at 0.5 K/ps in LAMMPS, 4 melts to a run, 4 runs (400 atoms): 4,789 to 5,182 s each on 4 vCPUs (Intel Xeon).", "a learned potential's quench of 6 small cells in LAMMPS (81 atoms): 372 s on 4 vCPUs (AMD EPYC).", "r²SCAN-D3 relaxation, 6 runs (77 to 82 atoms): 69 to 229 s each on 16 vCPUs (AMD EPYC, Intel Xeon).", "r²SCAN-D3 single point, 6 runs (77 to 82 atoms): 14 to 19 s each on 16 vCPUs (AMD EPYC, Intel Xeon).", "HSE06 single point, 6 runs (77 to 82 atoms): 27 to 52 s each on 16 vCPUs (AMD EPYC)."]}